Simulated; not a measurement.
{"subject": "Diffusion of the N vacancy along the Σ17 (410)[001] symmetric tilt boundary of TiN (rock salt)", "series": ["Vacancies, alone or with a guest, diffusing along the Σ17 (410)[001] symmetric tilt boundary of TiN (rock salt), in which the moving element changes", "Diffusion of the N vacancy along grain boundaries of TiN (rock salt), in which the boundary changes"], "method": "Plane-wave PAW r²SCAN, at a cutoff of 510 eV, with no spin–orbit coupling, zero-point energy, tunnelling or entropy. The periodic cell has 184 sites and one defect, 8.5 Å from its images. Its size is fixed, as are the atoms at its second boundary, 13.1 Å away. The perfect crystal's cell has 128 sites, and meshes that are about as dense. A learned potential proposed the defect's forms and the hops between them, some of several atoms at once, within about 4.5 Å of the boundary. An optimiser of ours then relaxed on r²SCAN's forces the forms that might be lowest, and the forms and saddles of the lowest routes, aiming at 0.03 eV/Å, on 5 k-points and with a Gaussian smearing of 0.25 eV. Those runs had no spin. Hops in which atoms pass from site to site in a ring round the cell were left out. Each relaxed hop was traced from end to end, in steps that move no atom by more than about 1 Å, so a short one may have no points but its ends and its top. No frequencies were calculated. Each energy is a single point on 29 k-points, with a search for lower electronic states, extrapolated from a smearing of 0.15 eV. There the program solves a few k-points and interpolates to the rest, and the search's trials take a coarser mesh. The other methods are such single points on r²SCAN's deciding structures, on 29 k-points, scaled to their own volume of TiN: PBEsol (480 eV, lengths × 0.9931) and RPBE (480 eV, lengths × 1.01). Lengths, charges and moments are r²SCAN's. A route is a chain of hops that carries the defect on without end, at least partly along the named direction, and its migration barrier is its highest point over that defect's lowest form. Of the host's atoms only N was sent from site to site, so forms and routes with antisites weren't sought, though any that turned up count. They could raise or lower the barrier. The clean boundary has the crystal's composition, and a strongly bound defect may mean that a real one doesn't. Each migration barrier counts from the lowest state in its own cell, so where the boundary binds the mover it can have a higher one than the crystal and still carry more.", "known_errors": "In random cases without a gap, a second search, twice as hard and on another potential, changed the easiest direction's value by 0.03 eV on average (2% of the mean value), and by over 0.1 eV in 4 of 32, and the other direction's by 0.02 eV on average (1% of the mean value), and by over 0.1 eV in 3 of 32. In tests, mostly of metals' grain boundaries, a new search in a cell of about twice the area changed the easiest direction's value by 0.15 eV on average (8% of the mean value), and by over 0.1 eV in 7 of 12, and the other direction's by 0.13 eV on average (6% of the mean value), and by over 0.1 eV in 3 of 11. One ordered boundary or interface at 0 K isn't a real one, which is more disordered and has many routes.", "lab_check": "Too few measurements could be compared to pass or fail our migration barriers in conducting compounds. The mean error of r²SCAN was 1.56 eV for 3 loosely measured activation energies of guests in films of TiN (205% of their size, with all of ours too high). Such measurements disagree widely, and a film may have open gaps between its grains.", "clean_boundary": {"method": "r²SCAN", "crystal": "rock salt", "sigma": 17, "disorientation_deg": 28.07, "energy_J_m2": 2.145, "excess_volume_A": 1.28, "work_of_separation_J_m2": 1.64, "roomiest_hole_radius_A": 2.78, "roomiest_hole_radius_in_the_bulk_A": 1.83, "repeat_in_coincidence_cells": 1, "found_by": "A search of 663 trials on interatomic potentials, ranked by the learned PET-MAD, varied the grains' slide, the boundary's number of atoms and its repeat, at the crystal's composition. r²SCAN relaxed the lowest candidates, and this is the lowest of those that ended soundly, or the simplest that ties with it."}, "in_the_perfect_crystal": [{"defect": "the N vacancy", "searched": {"PET-MAD": {"starts": 5, "forms": 3, "paths": 4}, "r²SCAN": {"forms": 2, "paths": 1}}, "forms": [{"form": "A", "emptiest_N_site_before_it_was_emptied": {"neighbours_A": {"Ti": [2.12, 2.12, 2.12, 2.12, 2.12, 2.12]}, "next_atom_beyond_those_A": 2.99, "Voronoi_volume_A3": 9.5}, "nearest_atom_to_that_site_now_A": 2.19, "over_the_lowest_form_eV": {"r²SCAN": 0.0}}, {"form": "B", "emptiest_N_site_before_it_was_emptied": {"neighbours_A": {"Ti": [2.12, 2.12, 2.12, 2.12, 2.12, 2.12]}, "next_atom_beyond_those_A": 2.99, "Voronoi_volume_A3": 9.5}, "nearest_atom_to_that_site_now_A": 2.13, "over_the_lowest_form_eV": {"r²SCAN": 7.37}}], "main_hops": [{"hop": 1, "between_forms": ["A", "A"], "atoms_that_move_A": [["N", 2.97]], "N_at_the_top": {"neighbours_A": {"Ti": [1.82, 1.82, 2.07, 2.1]}, "next_atom_beyond_those_A": 2.39, "Voronoi_volume_A3": 10.5, "Bader_charge_e": -1.61}, "top_over_its_two_ends_eV": {"r²SCAN": [3.78, 3.78]}, "top_over_the_lowest_form_eV": {"r²SCAN": 3.78}}], "lowest_route_in_any_direction": {"hops_in_a_repeat": 1, "repeat_A": 3.0, "highest_hop": 1, "migration_barrier_eV": {"r²SCAN": 3.78, "PBEsol": 3.71, "RPBE": 3.33}}}], "at_the_boundary": [{"defect": "the N vacancy", "searched": {"PET-MAD": {"starts": 40, "forms": 14, "paths": 146}, "r²SCAN": {"forms": 9, "paths": 7, "further_tops_looked_at": 9}}, "forms": [{"form": "A", "emptiest_N_site_before_it_was_emptied": {"height_A": 2.43, "neighbours_A": {"Ti": [2.05, 2.06, 2.12, 2.12, 2.15]}, "next_atom_beyond_those_A": 2.95, "Voronoi_volume_A3": 14.1}, "nearest_atom_to_that_site_now_A": 2.15, "over_the_lowest_form_eV": {"r²SCAN": 0.0}}, {"form": "B", "emptiest_N_site_before_it_was_emptied": {"height_A": 0.97, "neighbours_A": {"Ti": [1.95, 2.02, 2.12, 2.12, 2.15]}, "next_atom_beyond_those_A": 2.87, "Voronoi_volume_A3": 12.2}, "nearest_atom_to_that_site_now_A": 1.93, "over_the_lowest_form_eV": {"r²SCAN": 0.03}}, {"form": "C", "emptiest_N_site_before_it_was_emptied": {"height_A": 3.43, "neighbours_A": {"Ti": [2.02, 2.1, 2.12, 2.12, 2.12, 2.2]}, "next_atom_beyond_those_A": 2.87, "Voronoi_volume_A3": 9.4}, "nearest_atom_to_that_site_now_A": 2.14, "over_the_lowest_form_eV": {"r²SCAN": 0.06}}, {"form": "D", "emptiest_N_site_before_it_was_emptied": {"height_A": 1.86, "neighbours_A": {"Ti": [2.02, 2.03, 2.12, 2.12, 2.21]}, "next_atom_beyond_those_A": 2.95, "Voronoi_volume_A3": 14.4}, "nearest_atom_to_that_site_now_A": 2.1, "over_the_lowest_form_eV": {"r²SCAN": 0.11}}, {"form": "E", "emptiest_N_site_before_it_was_emptied": {"height_A": 3.96, "neighbours_A": {"Ti": [1.98, 2.1, 2.12, 2.12, 2.13, 2.14]}, "next_atom_beyond_those_A": 2.96, "Voronoi_volume_A3": 9.2}, "nearest_atom_to_that_site_now_A": 2.08, "over_the_lowest_form_eV": {"r²SCAN": 0.27}}, {"form": "F", "emptiest_N_site_before_it_was_emptied": {"height_A": 2.93, "neighbours_A": {"Ti": [2.09, 2.1, 2.12, 2.12, 2.14, 2.15]}, "next_atom_beyond_those_A": 2.95, "Voronoi_volume_A3": 9.6}, "nearest_atom_to_that_site_now_A": 2.09, "over_the_lowest_form_eV": {"r²SCAN": 0.29}}, {"form": "G", "emptiest_N_site_before_it_was_emptied": {"height_A": 4.5, "neighbours_A": {"Ti": [1.99, 2.11, 2.12, 2.12, 2.12, 2.12]}, "next_atom_beyond_those_A": 2.98, "Voronoi_volume_A3": 9.2}, "nearest_atom_to_that_site_now_A": 2.11, "over_the_lowest_form_eV": {"r²SCAN": 0.34}}, {"form": "H", "emptiest_N_site_before_it_was_emptied": {"height_A": 1.31, "neighbours_A": {"Ti": [1.96, 2.1, 2.13, 2.13, 2.26]}, "next_atom_beyond_those_A": 2.82, "Voronoi_volume_A3": 11.5}, "nearest_atom_to_that_site_now_A": 1.97, "over_the_lowest_form_eV": {"r²SCAN": 0.39}}, {"form": "I", "emptiest_N_site_before_it_was_emptied": {"height_A": 0.97, "neighbours_A": {"Ti": [1.95, 2.02, 2.12, 2.12, 2.15]}, "next_atom_beyond_those_A": 2.87, "Voronoi_volume_A3": 12.2}, "nearest_atom_to_that_site_now_A": 1.83, "host_atoms_well_off_their_sites": 1, "over_the_lowest_form_eV": {"r²SCAN": 1.9}}], "main_hops": [{"hop": 1, "between_forms": ["B", "I"], "atoms_that_move_A": [["N", 1.84]], "N_at_the_top": {"height_A": 0.01, "neighbours_A": {"Ti": [1.87, 1.87]}, "next_atom_beyond_those_A": 2.99, "Voronoi_volume_A3": 18.4, "Bader_charge_e": -1.53}, "top": "Its higher end, as no barrier was found between the two.", "top_over_its_two_ends_eV": {"r²SCAN": [1.87, 0.0]}, "top_over_the_lowest_form_eV": {"r²SCAN": 1.9}}, {"hop": 2, "between_forms": ["I", "B"], "atoms_that_move_A": [["N", 1.85]], "N_at_the_top": {"height_A": 0.01, "neighbours_A": {"Ti": [1.87, 1.87]}, "next_atom_beyond_those_A": 2.99, "Voronoi_volume_A3": 18.4, "Bader_charge_e": -1.53}, "top": "Its higher end, as no barrier was found between the two.", "top_over_its_two_ends_eV": {"r²SCAN": [0.0, 1.87]}, "top_over_the_lowest_form_eV": {"r²SCAN": 1.9}}, {"hop": 3, "between_forms": ["A", "B"], "atoms_that_move_A": [["N", 3.02]], "N_at_the_top": {"height_A": 1.4, "neighbours_A": {"Ti": [1.93, 1.97]}, "next_atom_beyond_those_A": 2.59, "Voronoi_volume_A3": 19.1, "Bader_charge_e": -1.61}, "top_over_its_two_ends_eV": {"r²SCAN": [2.26, 2.23]}, "top_over_the_lowest_form_eV": {"r²SCAN": 2.26}}, {"hop": 4, "between_forms": ["H", "D"], "atoms_that_move_A": [["N", 2.91]], "N_at_the_top": {"height_A": 0.33, "neighbours_A": {"Ti": [1.97, 2.0, 2.13, 2.3]}, "next_atom_beyond_those_A": 2.59, "Voronoi_volume_A3": 15.3, "Bader_charge_e": -1.65}, "top_over_its_two_ends_eV": {"r²SCAN": [2.1, 2.38]}, "top_over_the_lowest_form_eV": {"r²SCAN": 2.49}}, {"hop": 5, "between_forms": ["C", "B"], "atoms_that_move_A": [["N", 2.77]], "N_at_the_top": {"height_A": 2.14, "neighbours_A": {"Ti": [1.86, 1.91]}, "next_atom_beyond_those_A": 2.42, "Voronoi_volume_A3": 11.4, "Bader_charge_e": -1.72}, "top_over_its_two_ends_eV": {"r²SCAN": [2.58, 2.61]}, "top_over_the_lowest_form_eV": {"r²SCAN": 2.64}}, {"hop": 6, "between_forms": ["C", "H"], "atoms_that_move_A": [["N", 3.14]], "N_at_the_top": {"height_A": 2.42, "neighbours_A": {"Ti": [1.89, 1.9]}, "next_atom_beyond_those_A": 2.24, "Voronoi_volume_A3": 10.8, "Bader_charge_e": -1.66}, "top_over_its_two_ends_eV": {"r²SCAN": [2.7, 2.38]}, "top_over_the_lowest_form_eV": {"r²SCAN": 2.76}}], "lowest_route_along_[001]": {"hops_in_a_repeat": 4, "repeat_A": {"[001]": 4.23, "[1-40]": 0.0}, "highest_hop": 2, "migration_barrier_eV": {"r²SCAN": 1.9, "PBEsol": 1.83, "RPBE": 1.76}}, "lowest_route_along_[1-40]": {"hops_in_a_repeat": 5, "repeat_A": {"[001]": 2.12, "[1-40]": 8.72}, "highest_hop": 6, "migration_barrier_eV": {"r²SCAN": 2.76, "PBEsol": 2.67, "RPBE": 2.47}}}], "result": {"in the perfect crystal": {"migration_barrier_eV": {"r²SCAN": 3.78, "PBEsol": 3.71, "RPBE": 3.33}}, "along [001]": {"migration_barrier_eV": {"r²SCAN": 1.9, "PBEsol": 1.83, "RPBE": 1.76}}, "along [1-40]": {"migration_barrier_eV": {"r²SCAN": 2.76, "PBEsol": 2.67, "RPBE": 2.47}}, "segregation_energy_eV_negative_if_bound": {"r²SCAN": 0.09, "PBEsol": 0.13, "RPBE": 0.26}, "easiest_top_over_the_lowest_state_in_the_perfect_crystal_eV": {"r²SCAN": 1.99, "PBEsol": 1.96, "RPBE": 2.02}, "easiest_direction_less_the_perfect_crystal_eV": {"r²SCAN": -1.88, "PBEsol": -1.88, "RPBE": -1.57}, "agreement": "The methods agree on the sign. In r²SCAN, PBEsol and RPBE the migration barrier is lower along the boundary. They span 0.31 eV, or 16% of the largest.", "with_the_segregation_energy_counted": {"about": "That difference plus the segregation energy is the change in the activation energy of the flux that this defect carries, while it's dilute and in equilibrium with the perfect crystal. A strongly bound one soon fills its sites, and then gains less. Another defect may carry more.", "easiest_direction_less_the_perfect_crystal_eV": {"r²SCAN": -1.79, "PBEsol": -1.75, "RPBE": -1.31}, "agreement": "The methods agree on the sign. In r²SCAN, PBEsol and RPBE that flux has a lower activation energy along the boundary. They span 0.48 eV, or 27% of the largest."}, "log10_rates": {"about": "The common logarithm of (kT/h) exp(−E/kT), per second, with that migration barrier as E. The prefactor is assumed, and entropies and correlation are left out, so it may be off by a few powers of ten. It's for a defect that is already there.", "at_100_C": {"easiest direction": {"r²SCAN": -12.8, "PBEsol": -11.8, "RPBE": -10.9, "spread": 1.9}, "perfect crystal": {"r²SCAN": -38.2, "PBEsol": -37.2, "RPBE": -32.1, "spread": 6.1}}, "at_400_C": {"easiest direction": {"r²SCAN": -1.1, "PBEsol": -0.6, "RPBE": -0.0, "spread": 1.1}, "perfect crystal": {"r²SCAN": -15.2, "PBEsol": -14.6, "RPBE": -11.8, "spread": 3.4}}}}, "structures": {"of": "the N vacancy, at the boundary, relaxed in r²SCAN", "cell_A": [[8.4644, 0.0, 0.0], [2.1161, 8.7249, 0.0], [0.0, 0.0, 26.163]], "boundary_at_z_A": 13.08, "symbols": "Ti Ti Ti Ti Ti Ti Ti Ti N N N N N N N N N N N N Ti Ti Ti Ti Ti Ti Ti Ti Ti Ti Ti Ti Ti Ti Ti Ti Ti Ti Ti Ti Ti Ti Ti Ti Ti Ti Ti Ti Ti Ti Ti Ti Ti Ti Ti Ti Ti Ti Ti Ti Ti Ti Ti Ti Ti Ti Ti Ti Ti Ti Ti Ti Ti Ti Ti Ti Ti Ti Ti Ti Ti Ti Ti Ti Ti Ti Ti Ti Ti Ti Ti Ti Ti Ti Ti Ti Ti Ti Ti Ti Ti Ti Ti Ti N N N N N N N N N N N N N N N N N N N N N N N N N N N N N N N N N N N N N N N N N N N N N N N N N N N N N N N N N N N N N N N N N N N N N N N N N N N N N N N", "lowest_form_A": [[-1.06, 4.93, 0.98], [1.06, 2.97, 1.51], [3.17, 2.97, 24.66], [1.06, 4.93, 25.18], [3.17, 4.93, 0.98], [5.29, 2.97, 1.51], [7.41, 2.97, 24.66], [5.29, 4.93, 25.18], [1.06, 5.06, 0.97], [3.17, 2.99, 1.31], [1.06, 0.97, 1.86], [3.17, 0.97, 24.3], [1.06, 2.99, 24.85], [-1.06, 5.06, 25.19], [5.29, 5.06, 0.97], [7.41, 2.99, 1.31], [5.29, 0.97, 1.86], [7.41, 0.97, 24.3], [5.29, 2.99, 24.85], [3.17, 5.06, 25.19], [3.17, 1.02, 2.04], [-1.06, 7.8, 2.55], [1.06, 5.72, 2.88], [3.18, 3.61, 3.49], [1.06, 1.54, 3.99], [1.06, 8.19, 4.53], [-1.06, 6.14, 4.97], [1.06, 4.11, 5.47], [3.17, 2.06, 6.0], [1.05, -0.0, 6.56], [1.06, 6.68, 7.09], [-1.05, 4.63, 7.6], [1.08, 2.57, 8.12], [3.17, 0.53, 8.52], [-1.09, 7.19, 9.11], [1.06, 5.08, 9.6], [3.18, 3.13, 10.18], [0.93, 0.95, 10.54], [1.06, 7.67, 11.05], [-1.05, 5.75, 11.6], [1.06, 3.78, 12.11], [3.17, 3.79, 14.06], [1.06, 5.75, 14.58], [-1.06, 7.7, 15.12], [3.17, 0.93, 15.62], [1.06, 3.01, 15.96], [-1.06, 5.12, 16.56], [1.06, 7.18, 17.07], [1.06, 0.53, 17.61], [3.17, 2.58, 18.05], [1.06, 4.62, 18.55], [-1.06, 6.67, 19.07], [3.17, 0.0, 19.62], [1.06, 2.05, 20.17], [3.17, 4.1, 20.69], [1.06, 6.14, 21.19], [-1.06, 8.19, 21.63], [3.18, 1.55, 22.17], [1.06, 3.61, 22.68], [-1.06, 5.72, 23.29], [1.06, 7.79, 23.62], [1.06, 1.02, 24.12], [7.41, 1.02, 2.04], [3.17, 7.79, 2.55], [5.29, 5.72, 2.88], [7.4, 3.61, 3.49], [5.29, 1.55, 3.99], [5.29, 8.19, 4.54], [3.18, 6.14, 4.97], [5.29, 4.11, 5.47], [7.41, 2.05, 6.0], [5.3, -0.01, 6.56], [5.29, 6.68, 7.1], [3.17, 4.61, 7.6], [5.27, 2.56, 8.12], [7.4, 0.53, 8.54], [3.2, 7.18, 9.11], [5.29, 5.09, 9.6], [7.41, 3.05, 10.19], [5.42, 0.95, 10.54], [5.29, 7.62, 11.08], [3.16, 5.76, 11.61], [5.29, 3.78, 12.11], [7.4, 3.8, 14.06], [5.29, 5.75, 14.58], [3.17, 7.7, 15.12], [7.4, 0.93, 15.62], [5.29, 3.01, 15.96], [3.17, 5.12, 16.56], [5.29, 7.18, 17.07], [5.29, 0.53, 17.61], [7.41, 2.58, 18.05], [5.29, 4.62, 18.55], [3.17, 6.67, 19.07], [7.41, 0.0, 19.62], [5.29, 2.05, 20.17], [7.41, 4.1, 20.69], [5.29, 6.14, 21.19], [3.17, 8.19, 21.63], [7.41, 1.55, 22.17], [5.29, 3.61, 22.68], [3.17, 5.72, 23.29], [5.29, 7.79, 23.62], [5.29, 1.02, 24.12], [1.06, 7.73, 2.44], [-1.06, 5.68, 2.93], [1.06, 3.59, 3.44], [3.17, 1.53, 3.96], [-1.06, 8.21, 4.5], [1.06, 6.16, 5.01], [3.17, 4.11, 5.53], [1.06, 2.06, 6.04], [3.17, 0.0, 6.56], [-1.06, 6.66, 7.05], [1.06, 4.61, 7.55], [3.17, 2.56, 8.08], [1.05, 0.51, 8.59], [1.06, 7.18, 9.13], [-1.06, 5.14, 9.65], [1.07, 3.03, 10.17], [-1.08, 7.79, 11.24], [1.06, 5.72, 11.78], [3.17, 3.66, 12.11], [1.06, 3.66, 14.06], [-1.06, 5.73, 14.38], [1.06, 7.76, 14.94], [1.06, 1.0, 15.51], [3.17, 3.05, 16.01], [1.06, 5.14, 16.51], [-1.06, 7.19, 17.04], [3.17, 0.51, 17.58], [1.06, 2.56, 18.09], [-1.06, 4.62, 18.61], [1.06, 6.66, 19.12], [1.06, 0.0, 19.62], [3.17, 2.06, 20.12], [1.06, 4.11, 20.63], [-1.06, 6.16, 21.16], [1.06, 8.21, 21.66], [1.06, 1.53, 22.2], [3.17, 3.59, 22.73], [1.06, 5.68, 23.24], [-1.06, 7.72, 23.73], [5.29, 7.73, 2.44], [3.18, 5.68, 2.93], [5.29, 3.59, 3.44], [7.41, 1.53, 3.96], [3.17, 8.21, 4.5], [5.29, 6.16, 5.01], [7.4, 4.11, 5.53], [5.29, 2.06, 6.04], [7.41, 0.0, 6.54], [3.17, 6.66, 7.05], [5.29, 4.61, 7.56], [7.41, 2.57, 8.07], [5.3, 0.51, 8.59], [5.29, 7.19, 9.14], [3.17, 5.14, 9.65], [5.28, 3.03, 10.16], [7.41, 1.0, 10.64], [3.2, 7.79, 11.25], [5.29, 5.73, 11.77], [7.41, 3.66, 12.11], [5.29, 3.66, 14.06], [3.17, 5.73, 14.38], [5.29, 7.75, 14.94], [5.29, 1.0, 15.52], [7.41, 3.05, 16.01], [5.29, 5.14, 16.51], [3.17, 7.19, 17.04], [7.41, 0.51, 17.58], [5.29, 2.56, 18.09], [3.17, 4.62, 18.61], [5.29, 6.66, 19.12], [5.29, 0.0, 19.62], [7.41, 2.06, 20.12], [5.29, 4.11, 20.63], [3.17, 6.16, 21.16], [5.29, 8.21, 21.67], [5.29, 1.53, 22.2], [7.41, 3.59, 22.73], [5.29, 5.68, 23.24], [3.18, 7.72, 23.73]], "top_of_the_easiest_route_A": [[-1.06, 4.93, 0.98], [1.06, 2.97, 1.51], [3.17, 2.97, 24.66], [1.06, 4.93, 25.18], [3.17, 4.93, 0.98], [5.29, 2.97, 1.51], [7.41, 2.97, 24.66], [5.29, 4.93, 25.18], [1.06, 5.06, 0.97], [3.17, 2.99, 1.31], [1.06, 0.97, 1.86], [3.17, 0.97, 24.3], [1.06, 2.99, 24.85], [-1.06, 5.06, 25.19], [5.29, 5.06, 0.97], [7.41, 2.99, 1.31], [5.29, 0.97, 1.86], [7.41, 0.97, 24.3], [5.29, 2.99, 24.85], [3.17, 5.06, 25.19], [3.17, 1.03, 2.07], [-1.06, 7.8, 2.59], [1.05, 5.71, 2.89], [3.16, 3.62, 3.52], [1.05, 1.55, 4.02], [1.05, 8.19, 4.58], [-1.07, 6.14, 5.02], [1.04, 4.1, 5.52], [3.15, 2.05, 6.05], [1.04, -0.0, 6.58], [1.03, 6.67, 7.16], [-1.1, 4.62, 7.67], [1.03, 2.59, 8.18], [3.16, 0.51, 8.61], [-1.08, 7.18, 9.18], [1.06, 5.13, 9.67], [3.14, 3.0, 10.22], [1.04, 0.92, 10.6], [1.02, 7.71, 11.13], [-1.14, 5.76, 11.74], [0.9, 3.8, 12.07], [3.1, 3.61, 13.94], [1.13, 5.76, 14.43], [-1.02, 7.7, 15.04], [3.24, 0.95, 15.51], [1.09, 2.99, 15.94], [-1.07, 5.13, 16.5], [1.08, 7.16, 17.0], [1.1, 0.52, 17.55], [3.19, 2.59, 17.98], [1.09, 4.62, 18.49], [-1.04, 6.67, 19.01], [3.19, 0.0, 19.56], [1.07, 2.05, 20.12], [3.19, 4.1, 20.66], [1.07, 6.14, 21.14], [-1.05, 8.19, 21.58], [3.18, 1.55, 22.14], [1.07, 3.62, 22.64], [-1.05, 5.72, 23.27], [1.06, 7.8, 23.58], [1.06, 1.03, 24.09], [7.4, 1.03, 2.07], [3.17, 7.8, 2.59], [5.28, 5.71, 2.9], [7.4, 3.62, 3.52], [5.28, 1.55, 4.02], [5.28, 8.19, 4.59], [3.16, 6.14, 5.02], [5.27, 4.1, 5.51], [7.39, 2.05, 6.04], [5.27, 0.0, 6.6], [5.27, 6.67, 7.15], [3.17, 4.62, 7.68], [5.27, 2.58, 8.18], [7.36, 0.52, 8.62], [3.14, 7.15, 9.18], [5.24, 5.11, 9.74], [7.38, 2.99, 10.23], [5.22, 0.94, 10.66], [5.26, 7.7, 11.13], [3.19, 5.8, 11.8], [5.36, 3.6, 12.23], [7.56, 3.8, 14.1], [5.27, 5.8, 14.36], [3.2, 7.71, 15.03], [7.42, 0.92, 15.57], [5.32, 2.99, 15.93], [3.23, 5.11, 16.42], [5.32, 7.17, 16.98], [5.3, 0.52, 17.55], [7.43, 2.59, 17.98], [5.3, 4.62, 18.48], [3.19, 6.67, 19.01], [7.42, -0.0, 19.58], [5.31, 2.06, 20.12], [7.42, 4.1, 20.65], [5.3, 6.14, 21.15], [3.18, 8.19, 21.58], [7.42, 1.55, 22.15], [5.3, 3.62, 22.64], [3.18, 5.71, 23.27], [5.3, 7.8, 23.58], [5.3, 1.03, 24.09], [1.05, 7.73, 2.48], [-1.06, 5.68, 2.95], [1.05, 3.59, 3.46], [3.16, 1.54, 4.01], [-1.07, 8.21, 4.54], [1.04, 6.16, 5.05], [3.16, 4.11, 5.58], [1.04, 2.06, 6.09], [3.15, -0.0, 6.6], [-1.08, 6.66, 7.1], [1.04, 4.62, 7.62], [3.14, 2.57, 8.16], [1.03, 0.5, 8.65], [1.03, 7.19, 9.2], [-1.09, 5.14, 9.74], [1.03, 3.04, 10.21], [3.13, 0.98, 10.68], [-1.1, 7.75, 11.31], [1.02, 5.74, 11.86], [1.08, 3.6, 14.0], [-1.03, 5.74, 14.3], [1.09, 7.76, 14.86], [1.08, 0.99, 15.46], [3.2, 3.06, 15.91], [1.09, 5.14, 16.43], [-1.03, 7.19, 16.97], [3.2, 0.51, 17.5], [1.08, 2.56, 18.04], [-1.04, 4.62, 18.55], [1.08, 6.66, 19.06], [1.08, -0.0, 19.57], [3.19, 2.06, 20.07], [1.07, 4.11, 20.58], [-1.05, 6.16, 21.11], [1.07, 8.21, 21.62], [1.07, 1.54, 22.16], [3.18, 3.59, 22.71], [1.06, 5.68, 23.21], [-1.05, 7.73, 23.68], [5.28, 7.73, 2.48], [3.17, 5.68, 2.95], [5.28, 3.59, 3.46], [7.4, 1.54, 4.0], [3.16, 8.21, 4.54], [5.28, 6.16, 5.05], [7.39, 4.11, 5.58], [5.27, 2.06, 6.1], [7.38, -0.0, 6.6], [3.16, 6.66, 7.11], [5.27, 4.62, 7.64], [7.38, 2.56, 8.12], [5.26, 0.51, 8.66], [5.26, 7.18, 9.21], [3.15, 5.13, 9.78], [5.26, 3.05, 10.25], [7.38, 0.99, 10.7], [3.14, 7.75, 11.31], [5.26, 5.71, 11.94], [7.39, 3.61, 12.16], [4.24, 2.39, 13.09], [3.2, 5.71, 14.22], [5.32, 7.75, 14.84], [5.33, 0.98, 15.49], [7.43, 3.04, 15.96], [5.31, 5.14, 16.39], [3.2, 7.18, 16.95], [7.43, 0.51, 17.52], [5.32, 2.57, 18.0], [3.2, 4.62, 18.53], [5.31, 6.66, 19.05], [5.31, -0.0, 19.57], [7.42, 2.06, 20.08], [5.3, 4.11, 20.58], [3.19, 6.16, 21.11], [5.3, 8.21, 21.62], [5.3, 1.54, 22.16], [7.41, 3.6, 22.7], [5.3, 5.68, 23.21], [3.18, 7.73, 23.68]]}, "run_times": ["search for forms and paths on the learned potential PET-MAD (183 atoms): 1,697 s on 16 vCPUs (AMD EPYC).", "r²SCAN relaxations of forms, paths and saddles in the DFT code, 27 runs (127 to 183 atoms): 208 to 10,864 s each on 8 vCPUs (AMD EPYC, Intel Xeon).", "search for forms and paths on the learned potential PET-MAD, 8 runs (127 to 183 atoms): 3 to 910 s each on 8 vCPUs (AMD EPYC, Intel Xeon).", "r²SCAN single point, with a search for lower electronic states, in the DFT code, 17 runs (127 to 184 atoms): 32 to 90 s each on one H100.", "PBEsol stresses of the perfect crystal, for its lattice, in the DFT code (2 atoms): 5 s on 16 vCPUs (AMD EPYC).", "PBEsol single point, with a search for lower electronic states, in the DFT code, 7 runs (127 to 184 atoms): 24 to 49 s each on one H100.", "RPBE stresses of the perfect crystal, for its lattice, in the DFT code (2 atoms): 5 s on 16 vCPUs (AMD EPYC).", "RPBE single point, with a search for lower electronic states, in the DFT code, 7 runs (127 to 184 atoms): 19 to 35 s each on one H100.", "r²SCAN single point, with a search for lower electronic states, in the DFT code (128 atoms): 316 s on 16 vCPUs (AMD EPYC).", "PBEsol single point, with a search for lower electronic states, in the DFT code (128 atoms): 151 s on 16 vCPUs (AMD EPYC).", "RPBE single point, with a search for lower electronic states, in the DFT code (128 atoms): 141 s on 16 vCPUs (AMD EPYC)."]}